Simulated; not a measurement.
{"formula": "Y2Ni7Al12", "space_group": "P-6", "property": "plasma frequency and Fermi velocity", "method": {"name": "r²SCAN", "program": "The DFT code and BoltzTraP2 26.3.1", "known_error": "In our tests on 28 metals, its plasma frequencies missed the measured ones by 13% in the median and were mostly too high, most of all in the magnets Fe and FeSn, at 1.7 and 2.6 times the measured."}, "notes": ["BoltzTraP2 interpolated the bands from 81 irreducible k-points. The sums over the Fermi surface are at 300 K, without spin–orbit coupling. The plasma frequency is Drude's, unscreened. All electrons are taken to have one mean free path λ, which isn't calculated. Correlations that make electrons heavier are left out."], "values": {"plasma_frequency_eV": 3.27, "rms_fermi_velocity_1e5_m_per_s": 4.87, "resistivity_times_mean_free_path_1e-16_ohm_m2": 23.7, "lowest_plasma_frequency_eV": 2.05, "highest_plasma_frequency_eV": 4.86, "resistivity_times_mean_free_path_along_best_axis_1e-16_ohm_m2": 11.3, "resistivity_times_mean_free_path_along_worst_axis_1e-16_ohm_m2": 52.8}, "structure": {"cell": {"a": 9.432, "c": 4.015}, "sites": [["Y", "1a", 0, 0, 0], ["Y", "1d", "1/3", "2/3", 0.5], ["Ni", "1e", "2/3", "1/3", 0], ["Ni", "3j", 0.0151, 0.4578, 0], ["Ni", "3k", 0.2496, 0.2427, 0.5], ["Al", "3j", 0.1512, 0.7627, 0], ["Al", "3j", 0.3787, 0.2072, 0], ["Al", "3k", 0.017, 0.2778, 0.5], ["Al", "3k", 0.5474, 0.4161, 0.5]], "relaxed_in": "r²SCAN", "starting_structure": "a guess, made by putting other elements into a known structure and scaling its cell"}, "ground_state": {"method": "r²SCAN", "program": "dft", "energy_above_hull_meV_per_atom": 45, "magnetic_order": "none"}, "notes_on_the_results": {"notes": ["The plasma frequency is 2.05 eV in the ab plane and 4.86 along c, with a root mean square of 3.27. On their own k-mesh, these sums have 0.25 states per eV and atom at the Fermi level.", "The resistivity times λ is 52.8 × 10⁻¹⁶ Ω m² in the ab plane and 11.3 along c, with a harmonic mean of 23.7."]}, "run_times": {"this_property": ["r²SCAN single point with band energies, 3 runs (21 atoms, 250 k-points): from 26 s (bands at 81 k-points) to 53 s (bands at 320 k-points) on 16 vCPUs (Intel Xeon), summing to 1.8 min.", "BoltzTraP2, band interpolation and Boltzmann transport, 2 runs (21 atoms, 10 bands): 5 s (35 irreducible k-points) and 5 s (81 irreducible k-points) on 4 vCPUs (AMD EPYC).", "Together these used 29 vCPU-minutes."]}}